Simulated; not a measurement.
{"series": "Diffusion of Cu along the Σ7 (321)[-111] symmetric tilt boundary of metals", "what_changes": "the host", "about": "These values are gathered from the members' own records, and the series may have further members that aren't given here. A pair of members is compared in the methods that have both. The methods disagree on it if two put it in opposite orders, each by more than any stated margin, and it's otherwise too close to tell if one is within that margin. Signs are counted likewise. A percentage is null where the mean size is within the margin. Agreement between methods doesn't show that they're right.", "quantities": [{"quantity": "activation energy in the easiest direction, in eV", "methods_and_checks": ["r²SCAN forms and saddles in the DFT code, from a learned potential's search, with the other methods as single points on those structures, scaled to their own lattices. They're at 0 K, with one defect in a small periodic cell. Each activation energy counts from the lowest state in its own cell, so a boundary that binds the mover can have a higher one than the crystal and still carry more. H, B, C, N and O were made to travel only as interstitials. This sort missed its lab check, of activation energies in metals. Differences between guests in one metal were off by 0.41 eV, or 148% of their measured size. Differences between metals' self-diffusion were off by 0.50 eV, or 54% of their measured size. Most guests' measurements are of the triple product, which includes segregation, and were compared with the route's top over the guest in the perfect crystal. The median of three of our higher-energy boundaries stood for a polycrystal. Each was taken in its easiest direction, though a real polycrystal needs the harder ones too."], "members": [{"member": "Al (fcc)", "r²SCAN": 1.1, "PBEsol": 0.96, "RPBE": 0.86}, {"member": "Mo (bcc)", "r²SCAN": 1.27, "PBEsol": 1.28, "RPBE": 1.2}, {"member": "Rh (fcc)", "r²SCAN": 1.9, "PBEsol": 2.05, "RPBE": 1.72}, {"member": "Ta (bcc)", "note": "For Cu in place of Ta, with one Ta vacancy, at the boundary: in this narrow cell it can travel through its periodic image, by a closed row of displaced atoms or by leaving a part of itself behind, which is no lone defect's route. Such forms, and the hops whose proposed paths do so, were set aside. For Cu as an interstitial, or on a site beside an interstitial Ta atom, at the boundary: in this narrow cell it can travel through its periodic image, by a closed row of displaced atoms or by leaving a part of itself behind, which is no lone defect's route. Such forms, and the hops whose proposed paths do so, were set aside. ", "r²SCAN": 1.17, "PBEsol": 1.21, "RPBE": 1.11}, {"member": "Ir (fcc)", "r²SCAN": 2.62, "PBEsol": 2.64, "RPBE": 2.41}, {"member": "Au (fcc)", "r²SCAN": 0.77, "PBEsol": 0.9, "RPBE": 0.59}], "agreement": {"margin": 0.05, "all methods": {"on_each_member's_sign": {"agree": 6, "disagree": 0}, "on_each_pair's_order": {"agree": 15, "disagree": 0}}, "PBEsol against r²SCAN": {"on_each_member's_sign": {"agree": 6, "disagree": 0}, "on_each_pair's_order": {"agree": 15, "disagree": 0}, "mean_difference": 0.035, "mean_absolute_difference_as_percent_of_the_mean_size": 5.5, "mean_absolute_difference_in_changes_between_members_as_percent_of_their_mean_size": 15.6}, "RPBE against r²SCAN": {"on_each_member's_sign": {"agree": 6, "disagree": 0}, "on_each_pair's_order": {"agree": 15, "disagree": 0}, "mean_difference": -0.157, "mean_absolute_difference_as_percent_of_the_mean_size": 10.6, "mean_absolute_difference_in_changes_between_members_as_percent_of_their_mean_size": 11.2}}}, {"quantity": "segregation energy of the lowest state, in eV (negative where it's bound)", "methods_and_checks": ["r²SCAN forms and saddles in the DFT code, from a learned potential's search, with the other methods as single points on those structures, scaled to their own lattices. They're at 0 K, with one defect in a small periodic cell. Each activation energy counts from the lowest state in its own cell, so a boundary that binds the mover can have a higher one than the crystal and still carry more. H, B, C, N and O were made to travel only as interstitials. This sort missed its lab check, of activation energies in metals. Differences between guests in one metal were off by 0.41 eV, or 148% of their measured size. Differences between metals' self-diffusion were off by 0.50 eV, or 54% of their measured size. Most guests' measurements are of the triple product, which includes segregation, and were compared with the route's top over the guest in the perfect crystal. The median of three of our higher-energy boundaries stood for a polycrystal. Each was taken in its easiest direction, though a real polycrystal needs the harder ones too."], "members": [{"member": "Al (fcc)", "r²SCAN": -0.44, "PBEsol": -0.42, "RPBE": -0.35}, {"member": "Mo (bcc)", "r²SCAN": -1.01, "PBEsol": -0.96, "RPBE": -0.86}, {"member": "Rh (fcc)", "r²SCAN": -0.19, "PBEsol": -0.26, "RPBE": -0.17}, {"member": "Ta (bcc)", "note": "For Cu in place of Ta, with one Ta vacancy, at the boundary: in this narrow cell it can travel through its periodic image, by a closed row of displaced atoms or by leaving a part of itself behind, which is no lone defect's route. Such forms, and the hops whose proposed paths do so, were set aside. For Cu as an interstitial, or on a site beside an interstitial Ta atom, at the boundary: in this narrow cell it can travel through its periodic image, by a closed row of displaced atoms or by leaving a part of itself behind, which is no lone defect's route. Such forms, and the hops whose proposed paths do so, were set aside. ", "r²SCAN": -0.95, "PBEsol": -0.94, "RPBE": -0.83}, {"member": "Ir (fcc)", "r²SCAN": -0.16, "PBEsol": -0.16, "RPBE": -0.15}, {"member": "Au (fcc)", "r²SCAN": -0.1, "PBEsol": -0.14, "RPBE": -0.06}], "agreement": {"margin": 0.05, "all methods": {"on_each_member's_sign": {"agree": 6, "disagree": 0}, "on_each_pair's_order": {"agree": 12, "disagree": 0, "too_close_to_tell": 3}}, "PBEsol against r²SCAN": {"on_each_member's_sign": {"agree": 6, "disagree": 0}, "on_each_pair's_order": {"agree": 12, "disagree": 0, "too_close_to_tell": 3}, "mean_difference": -0.005, "mean_absolute_difference_as_percent_of_the_mean_size": 6.7, "mean_absolute_difference_in_changes_between_members_as_percent_of_their_mean_size": 11.0}, "RPBE against r²SCAN": {"on_each_member's_sign": {"agree": 6, "disagree": 0}, "on_each_pair's_order": {"agree": 13, "disagree": 0, "too_close_to_tell": 2}, "mean_difference": 0.0717, "mean_absolute_difference_as_percent_of_the_mean_size": 15.1, "mean_absolute_difference_in_changes_between_members_as_percent_of_their_mean_size": 14.6}}}, {"quantity": "activation energy in the easiest direction less the perfect crystal's, in eV", "methods_and_checks": ["r²SCAN forms and saddles in the DFT code, from a learned potential's search, with the other methods as single points on those structures, scaled to their own lattices. They're at 0 K, with one defect in a small periodic cell. Each activation energy counts from the lowest state in its own cell, so a boundary that binds the mover can have a higher one than the crystal and still carry more. H, B, C, N and O were made to travel only as interstitials. This sort missed its lab check, of activation energies in metals. Differences between guests in one metal were off by 0.41 eV, or 148% of their measured size. Differences between metals' self-diffusion were off by 0.50 eV, or 54% of their measured size. Most guests' measurements are of the triple product, which includes segregation, and were compared with the route's top over the guest in the perfect crystal. The median of three of our higher-energy boundaries stood for a polycrystal. Each was taken in its easiest direction, though a real polycrystal needs the harder ones too."], "members": [{"member": "Al (fcc)", "r²SCAN": -0.28, "PBEsol": -0.38, "RPBE": -0.28}, {"member": "Mo (bcc)", "r²SCAN": -2.96, "PBEsol": -2.78, "RPBE": -2.61}, {"member": "Rh (fcc)", "r²SCAN": -1.54, "PBEsol": -1.73, "RPBE": -1.49}, {"member": "Ta (bcc)", "note": "For Cu in place of Ta, with one Ta vacancy, at the boundary: in this narrow cell it can travel through its periodic image, by a closed row of displaced atoms or by leaving a part of itself behind, which is no lone defect's route. Such forms, and the hops whose proposed paths do so, were set aside. For Cu as an interstitial, or on a site beside an interstitial Ta atom, at the boundary: in this narrow cell it can travel through its periodic image, by a closed row of displaced atoms or by leaving a part of itself behind, which is no lone defect's route. Such forms, and the hops whose proposed paths do so, were set aside. ", "r²SCAN": -1.68, "PBEsol": -1.92, "RPBE": -1.85}, {"member": "Ir (fcc)", "r²SCAN": -1.39, "PBEsol": -1.72, "RPBE": -1.4}, {"member": "Au (fcc)", "r²SCAN": -0.17, "PBEsol": -0.35, "RPBE": -0.19}], "agreement": {"margin": 0.05, "all methods": {"on_each_member's_sign": {"agree": 6, "disagree": 0}, "on_each_pair's_order": {"agree": 13, "disagree": 0, "too_close_to_tell": 2}}, "PBEsol against r²SCAN": {"on_each_member's_sign": {"agree": 6, "disagree": 0}, "on_each_pair's_order": {"agree": 13, "disagree": 0, "too_close_to_tell": 2}, "mean_difference": -0.143, "mean_absolute_difference_as_percent_of_the_mean_size": 15.2, "mean_absolute_difference_in_changes_between_members_as_percent_of_their_mean_size": 16.3}, "RPBE against r²SCAN": {"on_each_member's_sign": {"agree": 6, "disagree": 0}, "on_each_pair's_order": {"agree": 15, "disagree": 0}, "mean_difference": 0.0333, "mean_absolute_difference_as_percent_of_the_mean_size": 7.5, "mean_absolute_difference_in_changes_between_members_as_percent_of_their_mean_size": 15.4}}}, {"quantity": "activation energy of that mover's dilute flux in the easiest direction less the perfect crystal's, in eV (with the segregation energy counted)", "methods_and_checks": ["r²SCAN forms and saddles in the DFT code, from a learned potential's search, with the other methods as single points on those structures, scaled to their own lattices. They're at 0 K, with one defect in a small periodic cell. Each activation energy counts from the lowest state in its own cell, so a boundary that binds the mover can have a higher one than the crystal and still carry more. H, B, C, N and O were made to travel only as interstitials. This sort missed its lab check, of activation energies in metals. Differences between guests in one metal were off by 0.41 eV, or 148% of their measured size. Differences between metals' self-diffusion were off by 0.50 eV, or 54% of their measured size. Most guests' measurements are of the triple product, which includes segregation, and were compared with the route's top over the guest in the perfect crystal. The median of three of our higher-energy boundaries stood for a polycrystal. Each was taken in its easiest direction, though a real polycrystal needs the harder ones too."], "members": [{"member": "Al (fcc)", "r²SCAN": -0.73, "PBEsol": -0.8, "RPBE": -0.62}, {"member": "Mo (bcc)", "r²SCAN": -3.98, "PBEsol": -3.74, "RPBE": -3.46}, {"member": "Rh (fcc)", "r²SCAN": -1.73, "PBEsol": -1.99, "RPBE": -1.66}, {"member": "Ta (bcc)", "note": "For Cu in place of Ta, with one Ta vacancy, at the boundary: in this narrow cell it can travel through its periodic image, by a closed row of displaced atoms or by leaving a part of itself behind, which is no lone defect's route. Such forms, and the hops whose proposed paths do so, were set aside. For Cu as an interstitial, or on a site beside an interstitial Ta atom, at the boundary: in this narrow cell it can travel through its periodic image, by a closed row of displaced atoms or by leaving a part of itself behind, which is no lone defect's route. Such forms, and the hops whose proposed paths do so, were set aside. ", "r²SCAN": -2.64, "PBEsol": -2.86, "RPBE": -2.68}, {"member": "Ir (fcc)", "r²SCAN": -1.56, "PBEsol": -1.88, "RPBE": -1.55}, {"member": "Au (fcc)", "r²SCAN": -0.27, "PBEsol": -0.49, "RPBE": -0.25}], "agreement": {"margin": 0.05, "all methods": {"on_each_member's_sign": {"agree": 6, "disagree": 0}, "on_each_pair's_order": {"agree": 15, "disagree": 0}}, "PBEsol against r²SCAN": {"on_each_member's_sign": {"agree": 6, "disagree": 0}, "on_each_pair's_order": {"agree": 15, "disagree": 0}, "mean_difference": -0.142, "mean_absolute_difference_as_percent_of_the_mean_size": 12.2, "mean_absolute_difference_in_changes_between_members_as_percent_of_their_mean_size": 13.8}, "RPBE against r²SCAN": {"on_each_member's_sign": {"agree": 6, "disagree": 0}, "on_each_pair's_order": {"agree": 15, "disagree": 0}, "mean_difference": 0.115, "mean_absolute_difference_as_percent_of_the_mean_size": 7.1, "mean_absolute_difference_in_changes_between_members_as_percent_of_their_mean_size": 12.9}}}]}